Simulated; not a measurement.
{"formula": "Ba2SnP2", "space_group": "P2_1/c", "property": "orbital make-up of the electronic states", "method": {"name": "r²SCAN+rVV10, with Löwdin's projections of the states", "program": "our DFT code", "known_error": "In our tests on 61 crystals, our DFT code and VASP agreed within 0.05 eV on a centre and 1 point on a share nine times in ten, but another choice of orbitals often changes a share by 10 to 60% of itself, and typically moves a centre by 0.1 eV, or by 0.3 for an early metal's d and 0.7 for a metal's p."}, "notes": ["Our DFT code projects the states on free atoms' orbitals, made orthogonal by Löwdin's method, and our own script averages over energy, so counts and shares are approximate.", "A shell's centre is the mean energy of the middle 80% of its filled states, over all its element's atoms, and its marks are the means around their 10% and 90% points. Its count includes its share of the bonds, so a formally empty shell has one too.", "Energies are from the valence-band top, and states are counted down to −17 eV. A shell may have gaps between its marks, so its centre is a mean and needn't be a level. Weight in a distant band can pull a mark far out, and the centre too.", "The shares of the highest filled and the lowest empty state are means over any states that are degenerate with them. Those within 0.3 eV can differ, since a flatter band nearby can outweigh that state.", "The rest of the states lies in shells that aren't named, such as most elements' outer s, or in no orbital, as between the atoms. Most metals' empty p shells aren't projected on, so their neighbours' counts and shares take in part of that weight.", "The empty d shell of Ba is projected on for the shares, and not for the counts.", "The d shell of Ba is wide enough to take in part of the neighbours' states, so its weight in the filled states can be too high.", "These states are calculated without spin–orbit coupling, which would split Ba 5p and Sn 5p."], "caution": "The crystal's structure or ground state is in some doubt; see the notes after the results.", "structure": {"cell": {"a": 8.768, "b": 9.68, "c": 7.669, "beta": 104.73}, "sites": [["Ba", "4e", 0.0135, 0.1362, 0.2614], ["Ba", "4e", 0.4527, 0.6596, 0.0835], ["Sn", "4e", 0.3448, 0.051, 0.9869], ["P", "4e", 0.2184, 0.6136, 0.6569], ["P", "4e", 0.2434, 0.1098, 0.6611]], "relaxed_in": "r²SCAN+rVV10", "starting_structure": "a guess, made by putting other elements into another crystal's structure, and relaxing or resizing it with learned potentials"}, "values": {"filled_shells": {"Ba 5p": {"electrons_per_atom": 6.0, "centre_eV": -13.24, "lower_mark_eV": -13.7, "upper_mark_eV": -12.6}, "Sn 5s": {"electrons_per_atom": 1.4, "centre_eV": -7.48, "lower_mark_eV": -10.6, "upper_mark_eV": -3.2}, "Sn 5p": {"electrons_per_atom": 2.7, "centre_eV": null, "lower_mark_eV": null, "upper_mark_eV": -0.8}, "P 3p": {"electrons_per_atom": 4.5, "centre_eV": -1.69, "lower_mark_eV": -4.0, "upper_mark_eV": -0.7}}, "shares_within_0.3_eV_of_the_valence_band_top_percent": {"P 3p": 49, "Ba 5d": 25, "Sn 5p": 15, "Sn 5s": 6, "the rest": 5}, "shares_within_0.3_eV_of_the_conduction_band_bottom_percent": {"P 3p": 32, "Sn 5p": 31, "Ba 5d": 24, "Sn 5s": 4, "the rest": 10}, "shares_of_the_highest_filled_state_percent": {"P 3p": 52, "Ba 5d": 23, "Sn 5p": 12, "Sn 5s": 8, "the rest": 5}, "shares_of_the_lowest_empty_state_percent": {"Ba 5d": 32, "Sn 5p": 31, "P 3p": 26, "Sn 5s": 1, "the rest": 9}}, "ground_state": {"method": "r²SCAN+rVV10", "program": "our DFT code", "energy_above_hull_meV_per_atom": 26, "magnetic_order": "none"}, "notes_on_the_results": {"notes": ["Part of Sn 5p lies far down, among the s bands, which pull its lower mark down to −9.9 eV, and can pull its centre too, which comes out at −3.41 eV, so neither is given as a value.", "The highest energy at which Ba 5p holds most of the states is −12.94 eV, and the next band begins 2.10 eV above that.", "The remaining notes are on the crystal's structure and ground state.", "At its size, the gap in r²SCAN+rVV10 is typically 20 to 40% too narrow, by our tests, and can be under half the real one."]}, "run_times": {"this_property": ["Our DFT code, r²SCAN+rVV10 single point with density of states, 2 runs (20 atoms, 48 k-points, 336-point k-mesh for the density of states): 73 to 80 s each on 16 vCPUs (AMD EPYC).", "Of these, the runs added for the analysis of the shells (methods run: r²SCAN+rVV10) used 21 vCPU-minutes.", "Of these, the runs added for the analysis of the band edges (methods run: r²SCAN+rVV10) used 19 vCPU-minutes.", "A calculation may also rest on runs that weren't added for it."]}}